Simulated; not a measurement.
{"material": "P4₂/nmc HfO₂(100) on F-43m CuCl(100)", "family": "junctions of semiconductors and insulators", "design": {"substrate": "CuCl", "film": "HfO2 P4_2/nmc", "fit": 1}, "method": "One abrupt interface between two stoichiometric slabs in vacuum, at 0 K, with the film strained to the substrate. Indices are on the axes of each space group's standard setting. Each crystal was relaxed beforehand in r²SCAN+rVV10 in VASP. The learned potential PET-MAD ranked its faces and endings, and with D3 chose the arrangement, and but for magnetic metals and some other magnets set the film's thinning and inner displacements and each slab's far face, which DFT holds as they are. r²SCAN+rVV10 in our DFT code (PAW, 480 eV, dipole correction) relaxed up to 6 Å on each side of the interface, and the same atoms of each slab alone, for up to three pairs of endings. The values are those of the pair with the highest work of separation less the cost of its two cuts, which is the potential's less what the bare slabs gain in DFT. Band edges are those of the unstrained bulk crystals in HSE06, plus any spin–orbit shift from r²SCAN in VASP, lined up by the atoms' potentials in each slab's middle, and followed to the interface along any field there.", "check_against_measurements": {"summary": "The valence offsets were compared with published measurements on 103 pairs, whatever face was measured, and the conduction offsets on 40, many of them derived from measured gaps. They were 0.91 and 0.93 eV off (root mean square). Half of the valence offsets were within 0.38 eV, but 19 missed by over 1 eV, and the worst by 3.9 eV. Sorted afterwards, those with a face that is said to be made neutral by a partly filled plane, or with a warning of a field, did no better than predicting no change, and those with a gap of over 6 eV were about 1.2 eV off. The work and the dipole are unchecked. About a fifth of the library was added after this comparison: most of its magnets, ordered alloys and semimetals, every crystal of over 24 atoms, and those with Pr, Nd or a noble gas.", "properties": {"valence offset": {"bar": "missed, with a mean error in a change of 0.92 eV, against a bar of 0.35 and 1.76 for predicting no change", "least_change_taken_as_resolved": "0.95 eV"}, "conduction offset": {"bar": "missed, with a mean error in a change of 0.70 eV, against a bar of 0.35 and 1.42 for predicting no change", "least_change_taken_as_resolved": "0.95 eV"}}}, "known_limit": "Our DFT code often warns that a k-mesh, which is shifted off Γ, lacks the crystal's symmetry. For 107 bulk crystals with that warning, the HSE06 gaps were within 0.1 eV of VASP's. Its effect on the slabs is untested.", "warnings": ["Nothing tests how far the two crystals would react in time, or whether this interface could be grown. Other faces, endings or oxygen contents can give very different values."], "caution": "Some of these results are doubtful; see the notes after them.", "substrate": {"formula": "CuCl", "space_group": "F-43m", "lattice_lengths_A": [5.329, 5.329, 5.329], "face": "(100)", "cells_in_the_ending": 2, "outer_planes_before_relaxing": "Cu, Cl₂ at 1.3 Å, Cu₂ at 2.7 Å", "on_the_relaxed_bare_face": "each element's outermost atom lies at a depth of 0.0 Å for Cl and 0.1 Å for Cu", "hse06_gap_eV": 2.36, "r2scan_rvv10_gap_without_spin_orbit_coupling_eV": 0.94, "spin_orbit_coupling_included": true, "bare_ionisation_energy_eV": 5.93, "bare_electron_affinity_eV": 3.56}, "film": {"formula": "HfO2", "space_group": "P4_2/nmc", "lattice_lengths_A": [3.564, 3.564, 5.152], "face": "(100)", "cells_in_the_ending": 1, "outer_planes_before_relaxing": "HfO₂, HfO₂ at 1.8 Å", "on_the_relaxed_bare_face": "each element's outermost atom lies at a depth of 0.0 Å for O and 0.4 Å for Hf", "note": "The lattice lengths are the unstrained crystal's, and the bare levels the strained film's.", "hse06_gap_eV": 6.3, "r2scan_rvv10_gap_without_spin_orbit_coupling_eV": 5.16, "spin_orbit_coupling_included": true, "bare_ionisation_energy_eV": 7.45, "bare_electron_affinity_eV": 1.15}, "fit": "3 cells of HfO₂(100) on 4 of CuCl(100), with [001] along [001], in 56.8 Å² and 171 atoms; the film is strained by +3.4% and −0.3% in the plane and −0.3% along its normal", "values": {"valence_offset_eV": -3.45, "conduction_offset_eV": 0.49, "work_of_separation_J_per_m2": 0.77, "shortest_distance_across_A": 1.86, "interface_dipole_eV": -1.92, "alignment": "straddling (type I), with the lower conduction edge in CuCl and the higher valence edge in CuCl"}, "standard_errors": {}, "definitions": {"valence_offset_eV": "The film's valence edge less the substrate's.", "conduction_offset_eV": "The film's conduction edge less the substrate's.", "work_of_separation_J_per_m2": "The energy to part the interface into two relaxed slabs, with the film still strained.", "shortest_distance_across_A": "The shortest distance between an atom of the substrate and one of the film.", "interface_dipole_eV": "How far joining raises the film's levels against the substrate's, from where a common vacuum level puts them."}, "search": ["the learned potential PET-MAD, with D3's dispersion, relaxed 32 placings of 2 pairs of endings, and has a work of separation of 0.82 J/m² for this one", "CuCl(100) is made neutral by a partly filled outer plane, and ends, before relaxing and in 2 cells of its face, in Cu, Cl₂ at 1.3 Å, Cu₂ at 2.7 Å", "HfO₂ ends, before relaxing and in one cell of its face, in HfO₂, HfO₂ at 1.8 Å"], "other_endings": ["in the same DFT with CuCl ending in Cl, Cu₂ at 1.3 Å, Cl₂ at 2.7 Å, which ranks 0.15 J/m² behind: valence offset −2.07 eV, conduction offset +1.87 eV, dipole −1.49 eV and work of separation 0.79 J/m², with a bare ionisation energy of 6.87 eV for CuCl and O–Cu nearest across (its joined cell's furthest atom, of Cu, moved 2.23 Å; less sure, for a rearranged joined cell, a rearranged bare slab and a slab that may have changed form)"], "bonding": "shortest distance across 1.86 Å (O–Cu, the film's atom first); contacts within 1.17 times their covalent radii and 0.7 Å of both atoms' shortest: O–Cu 5.3 per nm² at 1.86–2.04 Å, Hf–Cl 5.3 per nm² at 2.61–3.21 Å", "structure": {"cell_A": [[3.768, 3.768, 0.0], [-7.537, 7.537, 0.0], [0.0, 0.0, 56.0]], "symbols": "Cu Cl Cl Cu Cu Cl Cl Cu Cu Cl Cl Cu Cu Cl Cl Cu Cu Cl Cl Cu Cu Cl Cl Cu Cu Cl Cl Cu Cu Cl Cl Cu Cu Cl Cl Cu Cu Cl Cl Cu Cu Cl Cl Cu Cu Cl Cl Cu Cu Cl Cl Cu Cu Cl Cl Cu Cu Cl Cl Cu Cu Cl Cl Cu Cu Cl Cl Cu Cu Cl Cl Cu Hf O O Hf O O Hf O O Hf O O Hf O O Hf O O Hf O O Hf O O Hf O O Hf O O Hf O O Hf O O Hf O O Hf O O Hf O O Hf O O Hf O O Hf O O Hf O O Hf O O Hf O O Hf O O Hf O O Hf O O Hf O O Hf O O Hf O O Hf O O Hf O O Hf O O Hf O O Hf O O Hf O O", "substrate_atoms": 72, "positions_from_the_learned_potential_A": [[-1.69, 5.67, 7.16], [-0.04, 1.9, 7.19], [0.42, 5.66, 6.95], [3.59, 3.61, 8.36], [-0.21, 3.97, 8.37], [1.82, 3.79, 9.8], [-1.95, 3.75, 9.82], [1.9, 1.9, 11.1], [-1.87, 1.87, 11.14], [-0.0, 1.88, 12.46], [0.0, 5.65, 12.46], [-3.77, 3.77, 13.79], [0.0, 3.77, 13.79], [1.88, 3.77, 15.12], [-1.88, 3.77, 15.12], [-1.88, 5.65, 16.45], [1.88, 5.65, 16.45], [0.0, 1.88, 17.78], [0.0, 5.65, 17.78], [-7.54, 7.54, 19.12], [0.0, 3.77, 19.12], [1.88, 3.77, 20.45], [-1.88, 3.77, 20.45], [-1.88, 5.65, 21.78], [-1.88, 1.88, 21.78], [0.0, 1.88, 23.11], [0.0, 5.65, 23.11], [-0.05, 0.44, 24.93], [-0.35, 3.78, 24.4], [1.66, 3.74, 25.69], [-2.05, 3.68, 25.83], [1.47, 1.68, 26.75], [-1.21, 1.87, 26.79], [0.09, 1.32, 28.56], [0.08, 5.8, 28.38], [0.04, 4.05, 29.58], [-5.46, 9.44, 7.16], [-3.81, 5.67, 7.19], [-3.35, 9.43, 6.95], [-0.17, 7.37, 8.36], [-3.98, 7.74, 8.37], [-1.94, 7.55, 9.8], [-5.72, 7.52, 9.82], [-1.87, 5.67, 11.1], [-5.64, 5.64, 11.14], [-3.77, 5.65, 12.46], [-3.77, 9.42, 12.46], [-7.54, 7.54, 13.79], [-3.77, 7.54, 13.79], [-1.88, 7.54, 15.12], [-5.65, 7.54, 15.12], [-5.65, 9.42, 16.45], [-5.65, 5.65, 16.45], [-3.77, 5.65, 17.78], [-3.77, 9.42, 17.78], [-3.77, 3.77, 19.12], [-3.77, 7.54, 19.12], [-1.88, 7.54, 20.45], [-5.65, 7.54, 20.45], [-5.65, 9.42, 21.78], [-5.65, 5.65, 21.78], [-3.77, 5.65, 23.11], [-3.77, 9.42, 23.11], [-0.35, 7.75, 24.59], [-3.08, 7.74, 24.34], [-1.88, 6.92, 25.99], [-5.5, 7.37, 25.45], [-1.98, 5.62, 29.21], [-1.92, 9.11, 26.33], [-4.3, 5.77, 28.65], [-3.86, 9.47, 27.61], [-4.4, 8.51, 29.39], [-2.47, 3.07, 48.69], [-0.77, 7.29, 49.05], [-2.79, 5.26, 48.98], [-1.8, 6.26, 47.49], [0.28, 5.82, 47.24], [-1.55, 3.99, 47.15], [-2.06, 3.49, 45.22], [-3.99, 4.07, 45.24], [-2.11, 5.94, 45.4], [-1.38, 6.68, 43.57], [0.6, 6.15, 43.57], [-1.28, 4.26, 43.57], [-2.0, 3.54, 41.8], [-3.98, 4.07, 41.79], [-2.1, 5.95, 41.79], [-1.38, 6.68, 40.02], [0.6, 6.15, 40.02], [-1.28, 4.26, 40.02], [-2.0, 3.54, 38.24], [-3.98, 4.07, 38.24], [-2.1, 5.95, 38.24], [-1.38, 6.68, 36.46], [0.6, 6.15, 36.46], [-1.28, 4.26, 36.46], [-2.07, 3.48, 34.82], [-4.01, 4.06, 34.74], [-2.13, 5.95, 34.65], [-1.71, 6.37, 32.66], [0.34, 5.88, 32.85], [-1.5, 4.03, 32.92], [-2.4, 3.17, 31.35], [-0.63, 7.42, 31.09], [-2.58, 5.4, 31.08], [-4.98, 5.58, 48.69], [-3.28, 9.8, 49.05], [-5.3, 7.78, 48.98], [-4.31, 8.77, 47.49], [-2.23, 8.34, 47.24], [-4.06, 6.51, 47.15], [-4.57, 6.0, 45.22], [-6.5, 6.58, 45.24], [-4.62, 8.45, 45.4], [-3.89, 9.19, 43.57], [-1.91, 8.66, 43.57], [-3.79, 6.77, 43.57], [-4.52, 6.05, 41.8], [-6.5, 6.58, 41.79], [-4.61, 8.46, 41.79], [-3.89, 9.19, 40.02], [-1.91, 8.66, 40.02], [-3.79, 6.77, 40.02], [-4.52, 6.05, 38.24], [-6.5, 6.58, 38.24], [-4.61, 8.46, 38.24], [-3.89, 9.19, 36.46], [-1.91, 8.66, 36.46], [-3.79, 6.77, 36.46], [-4.56, 6.01, 34.79], [-6.51, 6.57, 34.75], [-4.63, 8.45, 34.63], [-4.19, 8.88, 32.65], [-2.17, 8.41, 32.78], [-4.02, 6.56, 32.86], [-4.88, 5.67, 31.24], [-3.13, 9.96, 31.02], [-5.12, 7.98, 31.03], [0.04, 0.56, 48.69], [1.75, 4.77, 49.05], [-0.28, 2.75, 48.98], [0.72, 3.74, 47.49], [2.8, 3.31, 47.24], [0.96, 1.48, 47.15], [0.45, 0.98, 45.22], [-1.48, 1.56, 45.24], [0.4, 3.43, 45.4], [1.14, 4.17, 43.57], [3.12, 3.63, 43.57], [1.23, 1.75, 43.57], [0.51, 1.02, 41.8], [-1.47, 1.55, 41.79], [0.42, 3.44, 41.79], [1.14, 4.17, 40.02], [3.12, 3.63, 40.02], [1.23, 1.75, 40.02], [0.51, 1.02, 38.24], [-1.47, 1.55, 38.24], [0.42, 3.44, 38.24], [1.14, 4.17, 36.46], [3.12, 3.63, 36.46], [1.23, 1.75, 36.46], [0.46, 0.98, 34.8], [-1.49, 1.54, 34.74], [0.41, 3.41, 34.66], [0.83, 3.85, 32.68], [2.87, 3.38, 32.79], [1.0, 1.53, 32.87], [0.14, 0.66, 31.26], [1.89, 4.93, 31.08], [-0.11, 2.95, 31.07]], "relaxed_positions_A": [[-1.69, 5.67, 7.16], [-0.04, 1.9, 7.19], [0.42, 5.66, 6.95], [3.59, 3.61, 8.36], [-0.21, 3.97, 8.37], [1.82, 3.79, 9.8], [-1.95, 3.75, 9.82], [1.9, 1.9, 11.1], [-1.87, 1.87, 11.14], [0.0, 1.88, 12.46], [0.0, 5.65, 12.46], [-3.77, 3.77, 13.79], [0.0, 3.77, 13.79], [1.88, 3.77, 15.12], [-1.88, 3.77, 15.12], [-1.88, 5.65, 16.45], [1.88, 5.65, 16.45], [0.0, 1.88, 17.78], [0.0, 5.65, 17.78], [-7.54, 7.54, 19.12], [0.0, 3.77, 19.12], [1.88, 3.77, 20.45], [-1.88, 3.77, 20.45], [-1.88, 5.65, 21.78], [-1.88, 1.88, 21.78], [0.0, 1.88, 23.11], [0.0, 5.65, 23.11], [-0.06, 0.3, 24.82], [-0.42, 3.79, 24.38], [1.65, 3.68, 25.67], [-2.06, 3.64, 25.87], [1.51, 1.63, 26.78], [-1.13, 1.77, 26.65], [0.08, 1.38, 28.59], [0.15, 5.94, 28.5], [0.03, 4.13, 29.61], [-5.46, 9.44, 7.16], [-3.81, 5.67, 7.19], [-3.35, 9.43, 6.95], [-0.17, 7.37, 8.36], [-3.98, 7.74, 8.37], [-1.94, 7.55, 9.8], [-5.72, 7.52, 9.82], [-1.87, 5.67, 11.1], [-5.64, 5.64, 11.14], [-3.77, 5.65, 12.46], [-3.77, 9.42, 12.46], [-7.54, 7.54, 13.79], [-3.77, 7.54, 13.79], [-1.88, 7.54, 15.12], [-5.65, 7.54, 15.12], [-5.65, 9.42, 16.45], [-5.65, 5.65, 16.45], [-3.77, 5.65, 17.78], [-3.77, 9.42, 17.78], [-3.77, 3.77, 19.12], [-3.77, 7.54, 19.12], [-1.88, 7.54, 20.45], [-5.65, 7.54, 20.45], [-5.65, 9.42, 21.78], [-5.65, 5.65, 21.78], [-3.77, 5.65, 23.11], [-3.77, 9.42, 23.11], [-0.36, 7.69, 24.55], [-3.01, 7.65, 24.22], [-1.9, 6.87, 26.02], [-5.48, 7.38, 25.44], [-1.97, 5.68, 29.16], [-2.0, 9.06, 26.08], [-4.27, 5.8, 28.69], [-3.8, 9.49, 27.64], [-4.44, 8.42, 29.33], [-2.52, 3.04, 48.66], [-0.81, 7.26, 49.02], [-2.84, 5.24, 48.95], [-1.84, 6.23, 47.46], [0.24, 5.8, 47.21], [-1.6, 3.97, 47.12], [-2.11, 3.46, 45.19], [-4.04, 4.04, 45.21], [-2.16, 5.91, 45.37], [-1.43, 6.65, 43.54], [0.55, 6.12, 43.54], [-1.33, 4.24, 43.54], [-2.05, 3.51, 41.77], [-4.03, 4.04, 41.76], [-2.15, 5.92, 41.76], [-1.43, 6.65, 39.99], [0.55, 6.12, 39.99], [-1.33, 4.24, 39.99], [-2.05, 3.51, 38.21], [-4.03, 4.04, 38.21], [-2.15, 5.92, 38.21], [-1.43, 6.65, 36.44], [0.55, 6.12, 36.44], [-1.33, 4.24, 36.44], [-2.11, 3.46, 34.76], [-4.04, 4.04, 34.74], [-2.17, 5.93, 34.63], [-1.72, 6.38, 32.65], [0.34, 5.9, 32.84], [-1.51, 4.02, 32.9], [-2.43, 3.18, 31.31], [-0.66, 7.44, 31.12], [-2.59, 5.4, 31.08], [-5.03, 5.56, 48.66], [-3.33, 9.77, 49.02], [-5.35, 7.75, 48.95], [-4.36, 8.74, 47.46], [-2.28, 8.31, 47.21], [-4.11, 6.48, 47.12], [-4.62, 5.98, 45.19], [-6.55, 6.56, 45.21], [-4.67, 8.42, 45.37], [-3.94, 9.16, 43.54], [-1.96, 8.63, 43.54], [-3.84, 6.75, 43.54], [-4.57, 6.02, 41.77], [-6.54, 6.55, 41.76], [-4.66, 8.43, 41.76], [-3.94, 9.16, 39.99], [-1.96, 8.63, 39.99], [-3.84, 6.75, 39.99], [-4.57, 6.02, 38.21], [-6.54, 6.55, 38.21], [-4.66, 8.43, 38.21], [-3.94, 9.16, 36.44], [-1.96, 8.63, 36.44], [-3.84, 6.75, 36.44], [-4.61, 5.98, 34.74], [-6.54, 6.56, 34.75], [-4.67, 8.45, 34.62], [-4.21, 8.9, 32.63], [-2.19, 8.43, 32.81], [-4.03, 6.57, 32.84], [-4.89, 5.69, 31.22], [-3.14, 9.97, 31.03], [-5.15, 8.0, 31.02], [-0.01, 0.53, 48.66], [1.7, 4.75, 49.02], [-0.33, 2.73, 48.95], [0.67, 3.72, 47.46], [2.75, 3.29, 47.21], [0.92, 1.45, 47.12], [0.4, 0.95, 45.19], [-1.52, 1.53, 45.21], [0.35, 3.4, 45.37], [1.09, 4.14, 43.54], [3.07, 3.61, 43.54], [1.18, 1.72, 43.54], [0.46, 1.0, 41.77], [-1.52, 1.53, 41.76], [0.37, 3.41, 41.76], [1.09, 4.14, 39.99], [3.07, 3.61, 39.99], [1.18, 1.72, 39.99], [0.46, 1.0, 38.21], [-1.52, 1.53, 38.21], [0.37, 3.41, 38.21], [1.09, 4.14, 36.44], [3.07, 3.61, 36.44], [1.18, 1.72, 36.44], [0.42, 0.96, 34.75], [-1.52, 1.52, 34.74], [0.37, 3.39, 34.64], [0.82, 3.86, 32.67], [2.87, 3.39, 32.8], [0.98, 1.55, 32.84], [0.13, 0.67, 31.22], [1.88, 4.93, 31.09], [-0.12, 2.96, 31.06]], "largest_force_eV_per_A": 0.052}, "notes_on_the_results": {"warnings": ["CuCl's bare levels, and so the dipole, are those of its partly filled plane, and may be far from a real surface's. So may the line-up, where the crystals hardly bond.", "The joined cell has rearranged, moving an atom of Cu in CuCl by 2.1 Å, and another search could end elsewhere.", "The crystals have begun to react or mix, and the values include that. These atoms have lost at least half of their shortest bonds to their own crystal, and are bonded to the other: 1 Cu of CuCl (from Cl to O).", "Alone, the slab of CuCl has rearranged, moving an atom of Cu by 2.3 Å. Its bare levels are that slab's, and the work is measured against it."]}, "run_times": ["structure search with the learned potential PET-MAD and D3 (171 atoms): 792 s on 16 vCPUs (AMD EPYC).", "r²SCAN+rVV10 potentials and edges of a bulk crystal in our DFT code, 2 runs (2 to 6 atoms): 4 s each on 16 vCPUs (AMD EPYC).", "HSE06 band edges of a bulk crystal in our DFT code, 2 runs (2 to 6 atoms): 5 to 7 s each on 16 vCPUs (AMD EPYC).", "r²SCAN+rVV10 relaxation of a slab in our DFT code, 5 runs (72 to 171 atoms): 101 to 2,159 s each on 16 vCPUs (AMD EPYC, Intel Xeon).", "r²SCAN+rVV10 single point of a slab in our DFT code, 5 runs (72 to 171 atoms): 44 to 320 s each on 16 vCPUs (AMD EPYC, Intel Xeon)."]}